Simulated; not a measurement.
{"formula": "CrP4", "space_group": "Cc", "property": "Bader charges", "method": {"name": "r²SCAN, with Bader's analysis of the density", "program": "our DFT code", "known_error": "In our tests on over 100 crystals, our DFT code's and VASP's mean charges of an element differed by 0.01 e in the median, and by about 0.3 e at most, in perchlorates, where our DFT code's match a calculation with all the electrons."}, "notes": ["Sites are numbered by element in the order of the structure's list, and are given only where an element's atoms differ by 0.05 e or more.", "A Bader charge is not an oxidation state: in a salt it's usually smaller, and in an alloy it also counts how the atoms share the space.", "Our own script averages the atoms' charges, and gives any maximum of the density on a bond between two like atoms of a non-metal or metalloid to those atoms.", "Electrons between the atoms, as in an electride, count as an atom's unless the density has a maximum there.", "The remaining notes are on the crystal's structure and ground state.", "r²SCAN can give a metal moments that are too large, or that the real one lacks, and can choose the wrong order."], "values": {"mean_charges_e": {"Cr": 0.97, "P": -0.24}, "charges_of_unlike_sites_e": {"Cr1": 1.03, "Cr2": 0.91, "P1": -0.32, "P2": -0.12, "P3": -0.16, "P4": -0.31, "P5": -0.17, "P6": -0.36, "P7": -0.12, "P8": -0.38}, "mean_basin_volumes_Å3": {"Cr": 10.0, "P": 17.1}}, "structure": {"cell": {"a": 5.193, "b": 10.81, "c": 11.2, "beta": 93.15}, "sites": [["Cr", "4a", 0, 0.1013, 0], ["Cr", "4a", 0.2371, 0.2396, 0.2361], ["P", "4a", 0.0404, 0.1019, 0.7888], ["P", "4a", 0.0474, 0.4092, 0.7686], ["P", "4a", 0.1888, 0.4444, 0.9603], ["P", "4a", 0.1911, 0.2436, 0.4502], ["P", "4a", 0.3048, 0.0595, 0.5301], ["P", "4a", 0.312, 0.2568, 0.0301], ["P", "4a", 0.4307, 0.1084, 0.7186], ["P", "4a", 0.4394, 0.4189, 0.7069]], "relaxed_in": "r²SCAN", "starting_structure": "a guess, made by putting other elements into another crystal's structure, and relaxing or resizing it with learned potentials"}, "ground_state": {"method": "r²SCAN", "program": "our DFT code", "energy_above_hull_meV_per_atom": 0, "magnetic_order": "antiferromagnetic"}, "run_times": {"this_property": ["Our DFT code, r²SCAN single point with Bader charges (20 atoms, 320 k-points, spin-polarised): 3.2 min on 16 vCPUs (AMD EPYC)."]}}